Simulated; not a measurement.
{"property": "local vibrational modes of a defect", "host": "bixbyite Y₂O₃", "formula": "Y2O3", "defect": "N on a site of O paired with a vacancy of O", "symbol": "N_O–v_O", "charge": "0", "space_group_of_the_host": "Ia-3", "series": ["Local modes of N on a site of O paired with another defect, in bixbyite Y₂O₃", "Local modes of N_O–v_O in bixbyite Y₂O₃, by charge", "Local modes of N_O–v_O(0) across hosts"], "method": "Every value is calculated by DFT, and not measured, in the plane-wave PAW program VASP 6.6.1, and is in the meta-GGA r²SCAN unless it's under another method's name. The cell has 80 sites, on the lattice of r²SCAN in our DFT code, with one mean-value k-point, a cutoff of 500 eV and the PAW files N_GW_new, O_GW_new and Y_sv. Each run began with a rough one in PBEsol. The form and spin that it starts from were the lowest at this charge in HSE06, in a search of many sites, shapes and spins in our DFT code, on an earlier build, in which this charge is stable for some Fermi levels. That leaves out states whose carrier spreads into the host's bands. Such a search misses a lower form in about 4% of cases. r²SCAN relaxed that start, and moved the light atom (N#1) by ±0.02 Å along three axes. The other force constants began as the perfect supercell's in r²SCAN, with guessed springs for new bonds. Those that a local mode needs were then calculated, by further moves along it, until at least 95% of it lay along calculated moves. That analysis is by our own code. To compare methods, the screened hybrid HSE06 and the GGAs PBEsol and RPBE were each set to relax the defect in that cell, and to move it there along the highest of those modes, up to three (only the highest of a degenerate set), allowing for a small change in their shape. All keep that one lattice. Each method's own would change its values. There is no dispersion term, spin–orbit coupling, temperature or zero-point expansion of the lattice.", "lab_check": "For modes of heavier atoms, r²SCAN passed a check against 45 measured lines in semiconductors, with none in an oxide. It found no mode for one. Its harmonic values of the rest were 2.0% off on average and 9% at worst, and its changes between defects in one host were 8% off, with the right sign in 269 of the 270 that were over 3%. HSE06 was about 2% off, and PBEsol and RPBE 3 to 4% too low. Over both H and heavier atoms, 45 isotope shifts were 4.6% off. Most of the measured lines were read in abstracts, reviews and tables, and no mode in a gap of the host's bands was among them.", "known_error": "In 95 defects in oxides, nitrides and other crystals with wide gaps, a cell of about twice this size changed local modes by 0.5% on average and 2.6% at most, but for one that relaxed otherwise. A 2×2×2 k-mesh changed those of about 120 defects by 0.2% on average and 3% at most. Harder PAW files at 950 eV changed 115 defects' modes by 0.5% on average and 7% at most. Moving every atom changed three defects' by at most 0.2%. A mode near a band's edge can count as local in one cell and not in another, and one can be missed if it's weakly localised, above all in a gap, or if it lies mostly on a displaced neighbour. Under 1,000 cm⁻¹ HSE06's values, which come from its forces, are now and then rough. ", "definitions": "A local mode here lies outside the perfect crystal's phonon bands (over 1% above their top, or in a gap and 2.5% clear of them), and has at least 30% of its kinetic energy on the light atoms and their neighbours. The defect's other atoms may have modes of their own, which are given apart, and only where they were calculated and lie over 2% above the bands. The point group is that of the atoms within about 3 Å of the defect, to 0.05 Å. Modes that it makes degenerate are given as one, at their mean, since the cell's shape and its k-points can split them, and can lower the point group too. Wavenumbers are harmonic unless they're called anharmonic, and are for each element's commonest isotope. Whether a mode shows in infrared absorption or Raman scattering isn't calculated. A light atom's force constants and own wavenumbers are with every other atom held, along its three principal axes, and aren't lines of a spectrum. Its quartiles are those of the wavenumbers among which its kinetic energy along that axis is shared once all atoms move. Inside the host's bands these are rough, since they rest mostly on the perfect crystal's force constants, and are no sharp lines. A small v is a vacancy.", "structure_in_r²SCAN": {"shape": "One N lies on a 4-fold site of O, with 4 Y at 2.20 to 2.28 Å. A 4-fold site of O is empty, 2.83 Å from the N.", "point_group": "C1", "atoms_Å": {"N#1": "0.000 0.000 0.000", "Y#2": "-1.137 -1.209 -1.442", "Y#3": "1.268 1.538 -1.056", "Y#4": "1.550 -0.831 1.426", "Y#5": "-1.068 1.431 1.418"}, "largest_force_left_eV/Å": 0.003}, "electrons_in_r²SCAN": {"net_spin_μB": 1, "moments_in_the_atoms'_spheres_μB": {"Y#2": 0.06, "Y#3": 0.08}, "least_gap_within_one_spin_at_the_k_point_eV": 2.17, "energies_of_other_net_spins_above_it_unrelaxed_eV": {"3 μB": 3.75}}, "top_of_the_host's_phonon_bands_in_r²SCAN": "619 cm⁻¹, from the force constants of a perfect cell of 160 sites. Those lack the long-range field of the longest longitudinal optical waves, which may lie higher, or in a gap. Without that field a gap among the optical bands can also close, and a mode in it then isn't listed.", "local_modes": [{"r²SCAN_wavenumber_cm⁻¹": 645, "degeneracy": 1, "lies": "4% above the host's phonon bands, but so near them that the longest longitudinal optical waves, which the cell lacks, may reach it", "motion": "It mainly stretches Y#2–N#1.", "shares_of_its_kinetic_energy": {"N#1": 0.66, "Y#2": 0.02}, "moves_for_a_longest_of_1": {"N#1": "0.54 0.56 0.63", "Y#2": "-0.03 -0.04 -0.05"}, "changes_of_bonds_with_those_moves": {"N#1–Y#2": 1.07, "N#1–Y#3": -0.39, "N#1–Y#4": -0.58, "N#1–Y#5": -0.5}, "direction_of_N#1's_move": "4° from a ⟨111⟩ direction", "isotopes_in_r²SCAN": [{"change": "¹⁵N in place of ¹⁴N at N#1", "wavenumber_cm⁻¹": 631, "shift_cm⁻¹": -13.5}], "by_method_cm⁻¹": {"r²SCAN": 645, "HSE06": 644, "PBEsol": 622, "RPBE": 639}, "methods'_range_as_%_of_their_mean": 3.6}], "light_atoms_in_r²SCAN": [{"atom": "N#1", "neighbours_Å": {"Y#2": 2.198, "Y#3": 2.256, "Y#4": 2.264, "Y#5": 2.28}, "principal_axes": [{"axis": "-0.57 -0.56 -0.61", "force_constant_eV/Å²": 17.8, "own_wavenumber_cm⁻¹": 588, "quartiles_cm⁻¹": [520, 640, 640]}, {"axis": "0.08 -0.77 0.63", "force_constant_eV/Å²": 10.9, "own_wavenumber_cm⁻¹": 460, "quartiles_cm⁻¹": [410, 440, 560]}, {"axis": "-0.82 0.31 0.48", "force_constant_eV/Å²": 10.4, "own_wavenumber_cm⁻¹": 449, "quartiles_cm⁻¹": [380, 430, 540]}]}], "bonds_by_method_Å": {"mean from N#1 to Y#2, Y#3, Y#4 and Y#5": {"r²SCAN": 2.25, "HSE06": 2.246, "PBEsol": 2.248, "RPBE": 2.244}}, "host_crystal": {"primitive_cell_Å": ["5.3045 5.3045 5.3045", "5.3045 -5.3045 -5.3045", "-5.3045 5.3045 -5.3045"], "supercell_matrices": {"80 sites": [[1, 0, 1], [0, 1, 1], [-1, -1, 0]]}}, "run_times": ["r²SCAN relaxation, force constants and local modes, in VASP, in the small cell (79 atoms): 6,007 s on 16 vCPUs (AMD EPYC).", "HSE06 relaxation and displacements, in VASP, in the small cell (79 atoms): 5,214 s on 32 vCPUs (AMD EPYC).", "PBEsol relaxation and displacements, in VASP, in the small cell (79 atoms): 878 s on 16 vCPUs (Intel Xeon).", "RPBE relaxation and displacements, in VASP, in the small cell (79 atoms): 1,039 s on 16 vCPUs (AMD EPYC).", "r²SCAN single point at another spin, in VASP, in the small cell (79 atoms): 450 s on 16 vCPUs (AMD EPYC)."]}